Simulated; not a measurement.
{"material": "P6₃/mmc Tm(10-11) on P4₂/mnm SnO₂(110)", "family": "metals on semiconductors and insulators", "design": {"substrate": "SnO2", "film": "Tm", "fit": 1}, "method": "One abrupt interface between two stoichiometric slabs in vacuum, at 0 K, with the film strained to the substrate. The bulk runs that line the slabs up are on that build too, but HSE06's edges are from an earlier one, and keep the places that they have there against the middle of r²SCAN+rVV10's gap. Indices are on the axes of each space group's standard setting. Each crystal was relaxed beforehand in r²SCAN+rVV10 in VASP. The learned potential PET-MAD ranked its faces and endings, and with D3 chose the arrangement, and but for magnetic metals and some other magnets set the film's thinning and inner displacements and each slab's far face, which DFT holds as they are. On earlier builds of our DFT code (PAW, 480 eV, dipole correction), r²SCAN+rVV10 first relaxed up to 6 Å on each side of the interface, and the same atoms of each slab alone, for up to three pairs of endings. The values are those of the pair with the highest work of separation less the cost of its two cuts, which is the potential's less what the bare slabs gain in DFT. Band edges are those of the unstrained bulk crystals in HSE06, plus any spin–orbit shift, lined up by the atoms' potentials in each slab's middle, and followed to the interface along any field there. The spin–orbit shifts of SnO₂ are from r²SCAN in VASP.", "check_against_measurements": {"summary": "The barriers were compared with published measurements on 249 pairs, whatever face was measured and with a pair's two barriers related by its measured gap, and were 0.45 eV off for electrons and 0.53 for holes (root mean square), with the largest misses on wide gaps. Their differences between two substrates under one metal beat predicting none, though for electrons only narrowly without the gaps of over 5 eV, but those between two metals on one substrate didn't: they were 0.44 eV off against 0.38, though 70% of those measured at 0.2 eV or more had the right sign. The works were compared with those of 62 pairs, mostly from liquid drops on ceramics or glass and then raised by 28% (the median by which the solid metals' calculated surface energies exceed their liquids' measured surface tensions), and were 0.76 J/m² too high on average, most of all on nitrides, SiC and diamond, and their differences were worse than predicting none (1.04 against 0.54 J/m²). The dipole is unchecked. Where two metals' barriers were calculated to differ by 0.65 eV or more, the measured difference was typically a third of that, so a ranking of metals is the calculation's, and may not hold in real contacts. The 25 electron barriers that were calculated at 0.6 eV or less, with 1.5 eV or more for holes, were 0.5 eV too low on average. About a fifth of the library was added after this comparison: most of its magnets, ordered alloys and semimetals, every crystal of over 24 atoms, and those with Pr, Nd or a noble gas. Eleven electron barriers with those metals, seven of them Cr's, were then 0.77 eV off, or 0.43 without Cr on BN, which was 2.2 eV too low. Three more were stopped unfinished.", "properties": {"electron barrier": {"bar": "missed, with an error in a change of substrate of 0.63 eV, against a bar of 0.40 and 1.31 for predicting no change", "least_change_taken_as_resolved": "0.65 eV"}, "hole barrier": {"bar": "missed, with an error in a change of substrate of 0.80 eV, against a bar of 0.40 and 1.71 for predicting no change", "least_change_taken_as_resolved": "0.8 eV"}}, "failed": {"a barrier's change between two metals on one substrate": "an error of 0.44 eV, against a bar of 0.40 and 0.38 for predicting no change", "work of separation": "an error in a change of 1.04 J/m², against a bar of 0.45 and 0.54 for predicting no change"}}, "known_limit": "Against measurements of liquid metals on crystals with a gap, this method's works of separation did worse than predicting no change. They are those of ideal, clean faces, and can be many times the measured ones, above all on diamond, SiC and nitrides.", "warnings": ["Nothing tests how far the two crystals would react in time, or whether this interface could be grown. Other faces, endings or oxygen contents can give very different values."], "caution": "Some of these results are doubtful; see the notes after them.", "substrate": {"formula": "SnO2", "space_group": "P4_2/mnm", "lattice_lengths_A": [4.752, 4.752, 3.205], "face": "(110)", "cells_in_the_ending": 1, "outer_planes_before_relaxing": "O, Sn₂O₂ at 1.3 Å, O at 2.6 Å", "on_the_relaxed_bare_face": "each element's outermost atom lies at a depth of 0.0 Å for O and 1.2 Å for Sn", "hse06_gap_eV": 2.85, "r2scan_rvv10_gap_without_spin_orbit_coupling_eV": 1.76, "spin_orbit_coupling_included": true, "bare_ionisation_energy_eV": 9.08, "bare_electron_affinity_eV": 6.23}, "film": {"formula": "Tm", "space_group": "P6_3/mmc", "lattice_lengths_A": [3.548, 3.548, 5.491], "face": "(10-11)", "cells_in_the_ending": 1, "outer_planes_before_relaxing": "Tm, Tm at 0.4 Å, Tm at 2.7 Å", "note": "The lattice lengths are the unstrained crystal's, and the bare levels the strained film's.", "bare_work_function_eV": 3.39}, "fit": "4 cells of Tm(10-11) on 4 of SnO₂(110), with [11-2-3] along [001], in 86.1 Å² and 184 atoms; the film is strained by +0.3% and −3.9% in the plane and +1.3% along its normal", "values": {"electron_barrier_eV": -0.64, "hole_barrier_eV": 3.49, "work_of_separation_J_per_m2": 6.85, "shortest_distance_across_A": 2.09, "interface_dipole_eV": -2.21}, "standard_errors": {"electron_barrier_eV": 0.64, "hole_barrier_eV": 0.64, "interface_dipole_eV": 0.64}, "definitions": {"electron_barrier_eV": "The substrate's conduction edge less the Fermi level.", "hole_barrier_eV": "The Fermi level less the substrate's valence edge.", "work_of_separation_J_per_m2": "The energy to part the interface into two relaxed slabs, with the film still strained.", "shortest_distance_across_A": "The shortest distance between an atom of the substrate and one of the film.", "interface_dipole_eV": "How far joining raises the film's levels against the substrate's, from where a common vacuum level puts them.", "standard_errors": "Rough allowances for tied endings, a field in a slab, charge in r²SCAN's bands or a semimetal's gap on the k-mesh. They aren't statistical, and leave out the method's own error."}, "search": ["the learned potential PET-MAD, with D3's dispersion, relaxed 32 placings, and has a work of separation of 4.55 J/m² for this one", "SnO₂ ends, before relaxing and in one cell of its face, in O, Sn₂O₂ at 1.3 Å, O at 2.6 Å", "Tm ends, before relaxing and in one cell of its face, in Tm, Tm at 0.4 Å, Tm at 2.7 Å", "the potential has no spin, and was given Y in place of Tm"], "other_endings": [], "bonding": "shortest distance across 2.09 Å (Tm–O, the film's atom first); contacts within 1.17 times their covalent radii and 0.7 Å of both atoms' shortest: Tm–O 44.1 per nm² at 2.09–2.60 Å", "structure": {"cell_A": [[-6.41, 0.0, 0.0], [-3.205, -13.441, 0.0], [0.0, 0.0, 46.08]], "symbols": "O Sn Sn O O O O Sn Sn O O O O Sn Sn O O O O Sn Sn O O O O Sn Sn O O O O Sn Sn O O O O Sn Sn O O O O Sn Sn O O O O Sn Sn O O O O Sn Sn O O O O Sn Sn O O O O Sn Sn O O O O Sn Sn O O O O Sn Sn O O O O Sn Sn O O O O Sn Sn O O O O Sn Sn O O O O Sn Sn O O O O Sn Sn O O O O Sn Sn O O O O Sn Sn O O O O Sn Sn O O O O Sn Sn O O O O Sn Sn O O O Tm Tm Tm Tm Tm Tm Tm Tm Tm Tm Tm Tm Tm Tm Tm Tm Tm Tm Tm Tm Tm Tm Tm Tm Tm Tm Tm Tm Tm Tm Tm Tm Tm Tm Tm Tm Tm Tm Tm Tm", "substrate_atoms": 144, "positions_from_the_learned_potential_A": [[-3.21, -13.44, 6.79], [-6.41, -3.36, 8.23], [-4.81, -0.0, 7.96], [-4.81, -4.61, 7.97], [-4.81, -2.12, 7.96], [-6.41, -0.0, 9.41], [-6.41, -3.36, 10.22], [-6.41, -6.72, 11.45], [-4.81, -3.36, 11.54], [-4.81, -1.32, 11.5], [-4.81, -5.41, 11.5], [-6.41, -3.36, 12.8], [-6.41, -6.72, 13.55], [-6.41, -3.36, 14.85], [-4.81, -6.72, 14.85], [-4.81, -4.67, 14.85], [-4.81, -2.05, 14.85], [-6.41, -6.72, 16.16], [-6.41, -3.36, 16.91], [-6.41, -6.72, 18.21], [-4.81, -3.36, 18.21], [-4.81, -1.31, 18.21], [-4.81, -5.41, 18.21], [-6.41, -3.36, 19.52], [-6.41, -6.72, 20.27], [-6.43, -3.39, 21.49], [-4.82, -6.7, 21.55], [-4.78, -4.63, 21.66], [-4.79, -2.11, 21.95], [-6.46, -6.69, 22.91], [-6.49, -3.58, 23.57], [-6.43, -6.73, 25.0], [-4.74, -3.01, 24.22], [-4.83, -1.39, 25.31], [-4.39, -4.38, 25.64], [-6.23, -3.14, 27.95], [-6.41, -13.44, 6.79], [-3.21, -3.36, 8.23], [-1.6, -0.0, 7.96], [-1.6, -4.61, 7.97], [-1.6, -2.12, 7.96], [-3.2, -0.0, 9.41], [-3.21, -3.36, 10.22], [-3.2, -6.72, 11.45], [-1.6, -3.36, 11.54], [-1.6, -1.32, 11.5], [-1.6, -5.41, 11.5], [-3.2, -3.36, 12.8], [-3.2, -6.72, 13.55], [-3.2, -3.36, 14.85], [-1.6, -6.72, 14.85], [-1.6, -4.67, 14.85], [-1.6, -2.05, 14.85], [-3.2, -6.72, 16.16], [-3.2, -3.36, 16.91], [-3.2, -6.72, 18.21], [-1.6, -3.36, 18.21], [-1.6, -1.31, 18.21], [-1.6, -5.41, 18.21], [-3.2, -3.36, 19.52], [-3.2, -6.72, 20.27], [-3.14, -3.37, 21.47], [-1.62, -6.73, 21.56], [-1.59, -4.69, 21.5], [-1.57, -2.06, 21.56], [-3.23, -6.62, 22.93], [-2.96, -3.42, 23.52], [-3.47, -6.43, 25.03], [-1.53, -3.26, 24.94], [-1.56, -1.16, 24.93], [-1.65, -5.46, 25.2], [-3.13, -3.0, 28.02], [-6.41, -6.72, 6.79], [-6.41, -10.08, 8.23], [-4.81, -6.72, 7.96], [-4.81, -11.33, 7.97], [-4.81, -8.84, 7.96], [-6.41, -6.72, 9.41], [-6.41, -10.08, 10.22], [-3.2, -0.0, 11.45], [-4.81, -10.08, 11.54], [-4.81, -8.04, 11.5], [-4.81, -12.13, 11.5], [-6.41, -10.08, 12.8], [-3.2, 0.0, 13.55], [-6.41, -10.08, 14.85], [-1.6, 0.0, 14.85], [-4.81, -11.39, 14.85], [-4.81, -8.77, 14.85], [-3.2, 0.0, 16.16], [-6.41, -10.08, 16.91], [-3.2, 0.0, 18.21], [-4.81, -10.08, 18.21], [-4.81, -8.03, 18.21], [-4.81, -12.13, 18.21], [-6.41, -10.08, 19.52], [-3.2, 0.0, 20.27], [-6.44, -10.07, 21.52], [-4.8, -13.43, 21.6], [-4.81, -11.35, 21.68], [-4.81, -8.77, 21.74], [-3.18, -0.04, 22.97], [-6.58, -9.88, 23.57], [-6.35, -13.15, 25.07], [-4.81, -9.33, 24.42], [-4.85, -8.97, 26.86], [-4.82, -11.56, 24.92], [-6.81, -10.49, 26.75], [-3.21, -6.72, 6.79], [-3.21, -10.08, 8.23], [-8.01, -6.72, 7.96], [-8.01, -11.33, 7.97], [-8.01, -8.84, 7.96], [-3.2, -6.72, 9.41], [-3.21, -10.08, 10.22], [-6.41, -0.0, 11.45], [-8.01, -10.08, 11.54], [-8.01, -8.04, 11.5], [-8.01, -12.13, 11.5], [-3.2, -10.08, 12.8], [0.0, 0.0, 13.55], [-3.2, -10.08, 14.85], [-4.81, 0.0, 14.85], [-8.01, -11.39, 14.85], [-8.01, -8.77, 14.85], [0.0, 0.0, 16.16], [-3.2, -10.08, 16.91], [0.0, 0.0, 18.21], [-8.01, -10.08, 18.21], [-8.01, -8.03, 18.21], [-8.01, -12.13, 18.21], [-3.2, -10.08, 19.52], [0.0, 0.0, 20.27], [-3.19, -10.08, 21.53], [-8.01, -13.41, 21.63], [-8.01, -11.38, 21.57], [-8.02, -8.75, 21.48], [-0.01, -0.02, 22.96], [-3.04, -9.86, 23.59], [-3.22, -13.13, 25.06], [-8.0, -10.09, 25.02], [-7.9, -8.2, 25.85], [-7.99, -12.03, 24.52], [-2.87, -10.4, 26.66], [-8.62, -13.22, 39.29], [-2.18, -0.74, 38.86], [-6.4, -1.87, 36.59], [-3.19, -2.79, 36.15], [-1.82, -0.59, 33.71], [-5.04, -1.5, 33.29], [-3.01, -2.77, 30.44], [-0.34, -0.09, 30.47], [-4.73, -1.49, 27.6], [-1.51, -1.48, 27.39], [-4.61, -3.14, 39.29], [-1.37, -4.1, 38.86], [-5.6, -5.23, 36.59], [-2.39, -6.15, 36.15], [-1.02, -3.95, 33.71], [-4.24, -4.86, 33.29], [-1.98, -6.06, 30.75], [-6.26, -3.4, 30.38], [-4.66, -4.8, 27.76], [-1.49, -4.7, 27.52], [-3.81, -6.5, 39.29], [-6.98, -7.46, 38.86], [-4.8, -8.59, 36.59], [-8.0, -9.51, 36.15], [-6.63, -7.31, 33.71], [-3.44, -8.23, 33.29], [-7.69, -9.39, 30.98], [-5.17, -6.83, 30.6], [-3.11, -8.27, 27.65], [-6.56, -8.37, 27.78], [-3.01, -9.86, 39.29], [-6.18, -10.82, 38.86], [-4.0, -11.95, 36.59], [-7.2, -12.87, 36.15], [-5.83, -10.67, 33.71], [-9.04, -11.59, 33.29], [-6.73, -12.83, 30.9], [-4.47, -10.23, 30.59], [-8.11, -11.5, 28.12], [-4.84, -11.25, 27.15]], "relaxed_positions_A": [[-3.21, -13.44, 6.79], [-6.41, -3.36, 8.23], [-4.81, -0.0, 7.96], [-4.81, -4.61, 7.97], [-4.81, -2.12, 7.96], [-6.41, -0.0, 9.41], [-6.41, -3.36, 10.22], [-6.41, -6.72, 11.45], [-4.81, -3.36, 11.54], [-4.81, -1.32, 11.5], [-4.81, -5.41, 11.5], [-6.41, -3.36, 12.8], [-6.41, -6.72, 13.55], [-6.41, -3.36, 14.85], [-4.81, -6.72, 14.85], [-4.81, -4.67, 14.85], [-4.81, -2.05, 14.85], [-6.41, -6.72, 16.16], [-6.41, -3.36, 16.91], [-6.41, -6.72, 18.21], [-4.81, -3.36, 18.21], [-4.81, -1.31, 18.21], [-4.81, -5.41, 18.21], [-6.41, -3.36, 19.52], [-6.41, -6.72, 20.27], [-6.41, -3.36, 21.56], [-4.78, -6.71, 21.57], [-4.81, -4.66, 21.58], [-4.81, -2.05, 21.59], [-6.39, -6.68, 22.85], [-6.41, -3.32, 23.63], [-5.95, -6.55, 24.87], [-4.8, -3.72, 25.0], [-3.71, -2.85, 28.25], [-2.11, -4.81, 29.13], [-5.97, -4.16, 28.16], [-6.41, -13.44, 6.79], [-3.21, -3.36, 8.23], [-1.6, -0.0, 7.96], [-1.6, -4.61, 7.97], [-1.6, -2.12, 7.96], [-3.2, -0.0, 9.41], [-3.21, -3.36, 10.22], [-3.2, -6.72, 11.45], [-1.6, -3.36, 11.54], [-1.6, -1.32, 11.5], [-1.6, -5.41, 11.5], [-3.2, -3.36, 12.8], [-3.2, -6.72, 13.55], [-3.2, -3.36, 14.85], [-1.6, -6.72, 14.85], [-1.6, -4.67, 14.85], [-1.6, -2.05, 14.85], [-3.2, -6.72, 16.16], [-3.2, -3.36, 16.91], [-3.2, -6.72, 18.21], [-1.6, -3.36, 18.21], [-1.6, -1.31, 18.21], [-1.6, -5.41, 18.21], [-3.2, -3.36, 19.52], [-3.2, -6.72, 20.27], [-3.21, -3.38, 21.56], [-1.59, -6.7, 21.56], [-1.6, -4.65, 21.55], [-1.62, -2.04, 21.63], [-3.13, -6.67, 22.91], [-3.23, -3.46, 23.63], [-3.13, -6.61, 25.09], [-1.62, -3.24, 24.94], [-0.32, -0.05, 27.77], [-1.38, -5.45, 25.06], [-1.1, -2.23, 29.15], [-6.41, -6.72, 6.79], [-6.41, -10.08, 8.23], [-4.81, -6.72, 7.96], [-4.81, -11.33, 7.97], [-4.81, -8.84, 7.96], [-6.41, -6.72, 9.41], [-6.41, -10.08, 10.22], [-3.2, -0.0, 11.45], [-4.81, -10.08, 11.54], [-4.81, -8.04, 11.5], [-4.81, -12.13, 11.5], [-6.41, -10.08, 12.8], [-3.2, 0.0, 13.55], [-6.41, -10.08, 14.85], [-1.6, 0.0, 14.85], [-4.81, -11.39, 14.85], [-4.81, -8.77, 14.85], [-3.2, 0.0, 16.16], [-6.41, -10.08, 16.91], [-3.2, 0.0, 18.21], [-4.81, -10.08, 18.21], [-4.81, -8.03, 18.21], [-4.81, -12.13, 18.21], [-6.41, -10.08, 19.52], [-3.2, 0.0, 20.27], [-6.43, -10.09, 21.58], [-4.82, -13.44, 21.55], [-4.81, -11.38, 21.61], [-4.8, -8.78, 21.73], [-3.24, -0.0, 22.89], [-6.47, -10.1, 23.69], [-6.48, -13.8, 24.9], [-4.81, -9.26, 24.7], [-4.87, -9.69, 28.43], [-4.8, -12.55, 25.22], [-6.72, -10.78, 26.66], [-3.21, -6.72, 6.79], [-3.21, -10.08, 8.23], [-8.01, -6.72, 7.96], [-8.01, -11.33, 7.97], [-8.01, -8.84, 7.96], [-3.2, -6.72, 9.41], [-3.21, -10.08, 10.22], [-6.41, -0.0, 11.45], [-8.01, -10.08, 11.54], [-8.01, -8.04, 11.5], [-8.01, -12.13, 11.5], [-3.2, -10.08, 12.8], [0.0, 0.0, 13.55], [-3.2, -10.08, 14.85], [-4.81, 0.0, 14.85], [-8.01, -11.39, 14.85], [-8.01, -8.77, 14.85], [0.0, 0.0, 16.16], [-3.2, -10.08, 16.91], [0.0, 0.0, 18.21], [-8.01, -10.08, 18.21], [-8.01, -8.03, 18.21], [-8.01, -12.13, 18.21], [-3.2, -10.08, 19.52], [0.0, 0.0, 20.27], [-3.2, -10.09, 21.57], [-8.02, -13.45, 21.54], [-8.02, -11.4, 21.63], [-8.01, -8.78, 21.58], [-0.02, -0.01, 22.86], [-3.19, -10.09, 23.68], [-3.24, -13.9, 24.83], [-8.05, -10.4, 24.97], [-8.12, -8.56, 25.9], [-8.12, -12.42, 25.11], [-2.92, -10.71, 26.79], [-8.91, -13.54, 38.94], [-2.46, -1.07, 38.52], [-6.69, -2.19, 36.24], [-3.48, -3.12, 35.8], [-2.11, -0.91, 33.36], [-5.33, -1.83, 32.94], [-3.06, -2.94, 30.33], [-0.66, -0.35, 30.1], [-2.27, -1.6, 27.4], [0.8, -2.06, 27.65], [-4.9, -3.46, 38.94], [-1.66, -4.43, 38.52], [-5.89, -5.55, 36.24], [-2.68, -6.48, 35.8], [-1.31, -4.27, 33.36], [-4.53, -5.19, 32.94], [-2.39, -6.43, 30.53], [-6.54, -3.97, 30.24], [-4.07, -5.04, 27.96], [-1.04, -5.35, 27.29], [-4.1, -6.82, 38.94], [-7.27, -7.79, 38.52], [-5.09, -8.91, 36.24], [-8.29, -9.84, 35.8], [-6.92, -7.63, 33.36], [-3.72, -8.55, 32.94], [-8.05, -9.77, 30.77], [-5.52, -7.35, 30.34], [-3.15, -8.68, 27.64], [-6.44, -8.72, 27.33], [-3.3, -10.18, 38.94], [-6.47, -11.15, 38.52], [-4.28, -12.27, 36.24], [-7.49, -13.2, 35.8], [-6.11, -10.99, 33.36], [-9.33, -11.91, 32.94], [-7.08, -13.04, 30.84], [-4.88, -10.55, 30.36], [-8.06, -12.15, 27.7], [-4.79, -11.64, 27.14]], "largest_force_eV_per_A": 0.059}, "notes_on_the_results": {"warnings": ["The Fermi level has reached r²SCAN's own conduction band, whose carriers hold it back, so the barriers are less sure. The edges are read just behind the relaxed atoms.", "A negative barrier's size isn't reliable, since the edges were corrected after the charge had settled, and the k-mesh misses the band's extremum. It means that there is little or no barrier, and that the other is about the gap.", "The joined cell has rearranged, moving an atom of O in SnO₂ by 5.0 Å and an atom of Tm in Tm by 2.8 Å, and another search could end elsewhere.", "The crystals have begun to react or mix, and the values include that. These atoms have lost at least half of their shortest bonds to their own crystal, and are bonded to the other: 4 Sn of SnO₂ (from O to Tm) and 8 O of SnO₂ (from Sn to Tm).", "The 4f electrons of Tm are held in the core, as for a trivalent atom. The earlier builds, which ran the first relaxations and any first HSE06 run, had pslibrary's PAW files with an added f projector that was set by agreement with VASP."]}, "run_times": ["structure search with the learned potential PET-MAD and D3 (184 atoms): 737 s on 16 vCPUs (AMD EPYC).", "r²SCAN+rVV10 potentials and edges of a bulk crystal in our DFT code (6 atoms): 6 s on 16 vCPUs (Intel Xeon).", "HSE06 band edges of a bulk crystal in our DFT code (6 atoms): 5 s on 16 vCPUs (AMD EPYC).", "r²SCAN+rVV10 relaxation of a slab in our DFT code, 4 runs (40 to 184 atoms): 89 to 3,839 s each on 16 vCPUs (AMD EPYC).", "r²SCAN+rVV10 single point of a slab in our DFT code (184 atoms): 407 s on 60 vCPUs (AMD EPYC).", "r²SCAN+rVV10 single point of a slab in our DFT code, 2 runs (40 to 144 atoms): 74 to 273 s each on 16 vCPUs (AMD EPYC).", "r²SCAN+rVV10 single point of a slab in our DFT code (184 atoms): 227 s on 60 vCPUs (AMD EPYC).", "r²SCAN+rVV10 single point of a slab in our DFT code (144 atoms): 116 s on 32 vCPUs (AMD EPYC).", "r²SCAN+rVV10 single point of a slab in our DFT code (40 atoms): 217 s on 16 vCPUs (Intel Xeon).", "potentials and band edges of a bulk crystal in our DFT code, in r²SCAN+rVV10 (6 atoms): 7 s on 16 vCPUs (AMD EPYC).", "HSE06 band edges of SnO₂, at listed points and over the zone, in our DFT code (6 atoms): 7 s on 16 vCPUs (AMD EPYC)."]}